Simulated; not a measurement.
{"property": "how strain changes a point defect's energies", "host": "silicon", "formula": "Si", "defect": "In on a site of Si paired with an interstitial Ni", "symbol": "In_Si–Ni_i", "method": "Plane-wave PAW DFT, in a supercell of 256 sites with one k-point away from Γ, Gaussian smearing of 0.01 eV and no symmetry, at 0 K and without vibrations, dispersion or spin–orbit coupling. Each charge starts from its own lowest site, structure and spin, which a search of many sites, rebonded shapes and random moves had found in r²SCAN and HSE06, without strain and with an older build. HSE06 relaxed the atoms to 0.005 eV/Å without strain, and to 0.01 at each strain of the series. DD-r²SCAN and r²SCAN each moved the atoms again, without strain. Each method has its own lattice and elastic constants, and its cutoff's middle is 390 eV in HSE06, 570 eV in DD-r²SCAN and 570 eV in r²SCAN. DD-r²SCAN is a dielectric-dependent global hybrid on r²SCAN, whose 8.5% of exact exchange is the inverse of r²SCAN's optical permittivity. G₀W₀ gives only the slope of the host's gap, on r²SCAN's orbitals and lattice and among 6×6×6 k-points, and warned that its gap or screening isn't converged. Each relaxed cell was searched for lower electronic states, with an open shell's net spin held. A strained one starts from the unstrained structure and magnetic order, so another form may come lower under strain. Dipoles come from the stress less the perfect supercell's, averaged over the defect's own symmetry. Charged formation energies have Kumagai and Oba's correction, with r²SCAN's static permittivity and its slope in the strain. Their dipoles take the band edge's own slope, in place of the program's estimated offset.", "known_error": "Against measurements, and as a share of their mean size, HSE06 missed the volumes of 12 dopants in Si, Ge, GaAs and diamond by 20% on average, the pressure shifts of 16 levels in Si, Ge, GaAs and InP by 19%, and the traceless dipoles of 6 defects in Si and diamond by 26%, with every clear sign right. Most of those levels' shifts are largely the band's own. No other host was checked, and so no oxide or nitride.", "definitions": "Strain and stress are positive in tension. The conventional cell's a lies along x and its b in the plane of x and y, and tensors are listed as xx, yy, zz, yz, xz and xy. The elastic dipole is minus the formation energy's slope in the strain, with the atoms' chemical potentials fixed. The relaxation volume is that energy's slope in the pressure, where 1 Å³ is 6.24 meV/GPa. It's the crystal's change of volume at a fixed number of sites. An atom's listed neighbours are only its nearest, and may leave out bonds that are over about a tenth longer. A charged defect's values depend on where its electrons go, and have the Fermi level tied to the valence band's top unless they name the conduction band. Where a strain splits either edge, dipoles and slopes take its mean, while the series takes the highest valence state and the lowest conduction one. Under biaxial strain the crystal is a film on the named plane with a free face, and under uniaxial stress a bar along the named direction with free sides, both by linear elasticity. Slopes are for the printed orientation under each equivalent plane or direction. The series takes at each sign the one that lowers the energy most, as if the defect could turn. Each charge is oriented and turned by itself, so the difference of two charges' printed slopes needn't be a level's.", "notes": [], "host_crystal": {"space_group": "Fd-3m", "a_b_c_Å": {"HSE06": [5.439, 5.439, 5.439], "DD-r²SCAN": [5.438, 5.438, 5.438], "r²SCAN": [5.444, 5.444, 5.444]}, "volume_per_atom_Å3": {"HSE06": 20.11, "DD-r²SCAN": 20.1, "r²SCAN": 20.17}, "bulk_modulus_GPa": {"HSE06": 98, "DD-r²SCAN": 99, "r²SCAN": 97}, "elastic_constants_in_HSE06_GPa": {"C11": 169, "C12": 63, "C44": 81}, "band_gap_eV": {"HSE06": 1.14, "DD-r²SCAN": 1.13, "r²SCAN": 0.77}, "gap_under_pressure_meV_per_GPa": {"HSE06": -17.8, "DD-r²SCAN": -17.0, "r²SCAN": -17.7, "G₀W₀": -15.4}, "dipole_to_add_per_unit_charge_for_the_conduction_band_in_HSE06_eV": [-1.7, -1.7, -1.7, 0.0, 0.0, 0.0]}, "states": [{"charge": 1, "net_spin_μB": 0, "structure_in_HSE06": {"point_group_within_0.04_Å": "m", "in_words": "One In has 2 Si at 2.48 to 2.49 Å, 1 Ni at 2.54 Å and 2 Si at 2.75 Å, and lies 0.24 Å from a site of Si, which in the perfect crystal has 4 neighbours at a mean 2.35 Å. One Ni lies between the sites, with 5 Si at 2.29 to 2.37 Å and 1 In at 2.54 Å.", "nearest_atoms_Å": ["Ni -0.31 -0.31 1.19", "In 0.31 0.31 -1.19", "Si -1.05 -1.05 3.23", "Si -1.16 1.77 0.62", "Si 1.77 -1.16 0.62", "Si -2.52 0.28 1.80", "Si 0.28 -2.52 1.80", "Si 1.82 1.82 -2.45", "Si -1.20 -1.20 -2.47"]}, "Bader_charges_and_volumes_in_HSE06": "In +0.39 e and 22.8 Å³; Ni -0.29 e and 14.4 Å³", "elastic_dipole_eV": {"HSE06": [8.2, 8.2, 15.4, 1.2, 1.2, 7.9], "DD-r²SCAN": [8.1, 8.1, 15.4, 1.3, 1.3, 8.3], "r²SCAN": [8.0, 8.0, 15.1, 1.3, 1.3, 8.3]}, "relaxation_volume_Å3": {"HSE06": 17.3, "DD-r²SCAN": 17.0, "r²SCAN": 17.2}, "relaxation_volume_with_the_Fermi_level_at_the_conduction_band_Å3": {"HSE06": 14.5, "DD-r²SCAN": 14.3, "r²SCAN": 14.4}, "slopes_of_the_formation_energy": {"meV_per_%_of_biaxial_strain": {"(0 0 1)": {"HSE06": -49, "DD-r²SCAN": -49, "r²SCAN": -50}, "(0 1 0), (1 0 0)": {"HSE06": -175, "DD-r²SCAN": -175, "r²SCAN": -172}}, "meV_per_%_of_strain_under_uniaxial_stress": {"[1 1 0]": {"HSE06": -108, "DD-r²SCAN": -111, "r²SCAN": -112}, "[1 -1 0]": {"HSE06": 62, "DD-r²SCAN": 65, "r²SCAN": 65}, "[1 0 -1], [0 1 -1]": {"HSE06": -70, "DD-r²SCAN": -68, "r²SCAN": -67}, "[0 1 1], [1 0 1]": {"HSE06": -94, "DD-r²SCAN": -96, "r²SCAN": -94}}}}, {"charge": 0, "net_spin_μB": 1, "structure_in_HSE06": {"point_group_within_0.04_Å": "m", "in_words": "One In has 2 Si at 2.48 to 2.51 Å, 1 Ni at 2.52 Å and 2 Si at 2.67 Å, and lies 0.19 Å from a site of Si, which in the perfect crystal has 4 neighbours at a mean 2.35 Å. One Ni lies between the sites, with 5 Si at 2.27 to 2.37 Å and 1 In at 2.52 Å. The largest moments, in μB, are 0.47 on Ni.", "nearest_atoms_Å": ["Ni -0.32 -0.32 1.18", "In 0.32 0.32 -1.18", "Si -1.08 -1.08 3.18", "Si -1.18 1.76 0.51", "Si 1.76 -1.17 0.51", "Si -2.53 0.30 1.76", "Si 0.30 -2.53 1.76", "Si 1.80 1.81 -2.49", "Si -1.19 -1.19 -2.48"]}, "Bader_charges_and_volumes_in_HSE06": "In +0.35 e and 22.5 Å³; Ni -0.18 e and 14.0 Å³", "elastic_dipole_eV": {"HSE06": [9.7, 9.7, 13.3, 0.4, 0.4, 3.6], "DD-r²SCAN": [9.1, 9.1, 13.1, 0.7, 0.7, 4.4], "r²SCAN": [8.8, 8.8, 12.9, 0.8, 0.8, 4.7]}, "relaxation_volume_Å3": {"HSE06": 17.8, "DD-r²SCAN": 16.9, "r²SCAN": 16.8}, "slopes_of_the_formation_energy": {"meV_per_%_of_biaxial_strain": {"(0 0 1)": {"HSE06": -95, "DD-r²SCAN": -86, "r²SCAN": -81}, "(0 1 0), (1 0 0)": {"HSE06": -157, "DD-r²SCAN": -155, "r²SCAN": -153}}, "meV_per_%_of_strain_under_uniaxial_stress": {"[1 1 0]": {"HSE06": -82, "DD-r²SCAN": -87, "r²SCAN": -88}, "[1 -1 0]": {"HSE06": -7, "DD-r²SCAN": 7, "r²SCAN": 12}, "[1 0 -1], [0 1 -1]": {"HSE06": -69, "DD-r²SCAN": -65, "r²SCAN": -63}, "[0 1 1], [1 0 1]": {"HSE06": -78, "DD-r²SCAN": -81, "r²SCAN": -80}}}}, {"charge": -1, "net_spin_μB": 0, "structure_in_HSE06": {"point_group_within_0.04_Å": "3m", "in_words": "One Ni lies between the sites, with 6 Si at 2.32 to 2.37 Å. One In has 4 Si at 2.53 Å, and lies on a site of Si, which in the perfect crystal has 4 neighbours at a mean 2.35 Å.", "nearest_atoms_Å": ["Ni -0.89 0.89 0.89", "In 0.89 -0.89 -0.89", "Si -1.85 -0.99 1.85", "Si 0.99 1.85 1.85", "Si -1.85 1.85 -0.99", "Si -0.45 0.45 3.17", "Si -3.17 0.45 0.45", "Si -0.45 3.17 0.45", "Si 2.35 -2.35 -2.35", "Si -0.54 0.54 -2.40", "Si -0.54 -2.40 0.54", "Si 2.40 0.54 0.54"]}, "Bader_charges_and_volumes_in_HSE06": "Ni -0.27 e and 13.8 Å³; In +0.28 e and 22.7 Å³", "elastic_dipole_eV": {"HSE06": [9.1, 9.1, 9.1, 0.4, -0.4, -0.4], "DD-r²SCAN": [9.0, 9.0, 9.0, 0.5, -0.5, -0.5], "r²SCAN": [8.8, 8.8, 8.8, 0.5, -0.5, -0.5]}, "relaxation_volume_Å3": {"HSE06": 14.9, "DD-r²SCAN": 14.5, "r²SCAN": 14.5}, "relaxation_volume_with_the_Fermi_level_at_the_conduction_band_Å3": {"HSE06": 17.7, "DD-r²SCAN": 17.3, "r²SCAN": 17.4}, "slopes_of_the_formation_energy": {"meV_per_%_of_biaxial_strain": {"(0 0 1), (0 1 0), (1 0 0)": {"HSE06": -115, "DD-r²SCAN": -114, "r²SCAN": -111}}, "meV_per_%_of_strain_under_uniaxial_stress": {"[1 1 0], [1 0 1], [0 1 -1]": {"HSE06": -49, "DD-r²SCAN": -47, "r²SCAN": -47}, "[1 -1 0], [1 0 -1], [0 1 1]": {"HSE06": -58, "DD-r²SCAN": -59, "r²SCAN": -58}}}}], "levels": [{"transition": "(+1/0)", "above_the_valence_band_eV": {"HSE06": 0.12, "DD-r²SCAN": 0.15, "r²SCAN": 0.04}, "growth_of_its_distance_from_the_valence_band_meV_per_GPa": {"HSE06": 3, "DD-r²SCAN": -1, "r²SCAN": -2}, "growth_of_its_distance_from_the_conduction_band_meV_per_GPa": {"HSE06": -20, "DD-r²SCAN": -16, "r²SCAN": -15}}, {"transition": "(0/-1)", "above_the_valence_band_eV": {"HSE06": 0.68, "DD-r²SCAN": 0.59, "r²SCAN": 0.38}, "growth_of_its_distance_from_the_valence_band_meV_per_GPa": {"HSE06": -18, "DD-r²SCAN": -15, "r²SCAN": -14}, "growth_of_its_distance_from_the_conduction_band_meV_per_GPa": {"HSE06": 0, "DD-r²SCAN": -2, "r²SCAN": -3}}], "agreement_of_the_methods": "Each of the defect's volumes and slopes has 3 methods. Of the 22 that aren't close to zero, they differ on the sign of 1 (the uniaxial slope for the charge 0 on [1 -1 0]), and their range is a median 3% of the largest size. They agree on the order of the charges' volumes.", "series_in_HSE06": {"hydrostatic_pressure": {"volume_change_%": [-1.5, 0.0, 1.5], "pressure_GPa": [1.52, 0.0, -1.42], "band_gap_eV": [1.109, 1.136, 1.162], "charge_+1": {"change_in_formation_energy_meV": [162, 0, -156], "the_same_at_the_conduction_band_meV": [135, 0, -131], "mean_distance_from_In_to_its_4_nearest_Si_Å": [2.607, 2.619, 2.63], "mean_distance_from_Ni_to_its_5_nearest_Si_Å": [2.321, 2.33, 2.339]}, "charge_0": {"change_in_formation_energy_meV": [165, 0, -161], "mean_distance_from_In_to_its_4_nearest_Si_Å": [2.571, 2.582, 2.592], "mean_distance_from_Ni_to_its_5_nearest_Si_Å": [2.33, 2.34, 2.35]}, "charge_-1": {"change_in_formation_energy_meV": [138, 0, -135], "mean_distance_from_Ni_to_its_6_nearest_Si_Å": [2.341, 2.344, 2.349], "mean_distance_from_In_to_its_4_nearest_Si_Å": [2.515, 2.526, 2.536]}, "(+1/0)_above_the_valence_band_eV": [0.127, 0.123, 0.119], "(0/-1)_above_the_valence_band_eV": [0.653, 0.681, 0.706]}, "biaxial_strain_on_(0 0 1)_unless_another_is_named": {"strain_%": [-2.0, -1.0, 0.0, 1.0, 2.0], "stress_GPa": [-3.92, -1.9, 0.0, 1.8, 3.49], "volume_change_per_unit_strain": 1.26, "band_gap_eV": [0.89, 1.015, 1.136, 0.965, 0.799], "rise_of_the_valence_top_beyond_its_mean_slope_meV": [97, 46, 0, 86, 169], "what_spin–orbit_coupling_would_add_to_that_rise_meV": [0, 0, 0, -14, -16], "charge_+1": {"plane": ["(0 0 1)", "(0 0 1)", null, "(0 1 0)", "(0 1 0)"], "change_in_formation_energy_meV": [174, 90, 0, -95, -201], "the_same_at_the_conduction_band_meV": [-72, -31, 0, -266, -538], "mean_distance_from_In_to_its_4_nearest_Si_Å": [2.601, 2.609, 2.619, 2.628, 2.638], "mean_distance_from_Ni_to_its_5_nearest_Si_Å": [2.309, 2.32, 2.33, 2.337, 2.343]}, "charge_0": {"plane": ["(0 0 1)", "(0 0 1)", null, "(0 1 0)", "(0 1 0)"], "change_in_formation_energy_meV": [180, 93, 0, -158, -316], "mean_distance_from_In_to_its_4_nearest_Si_Å": [2.567, 2.575, 2.582, 2.591, 2.601], "mean_distance_from_Ni_to_its_5_nearest_Si_Å": [2.318, 2.328, 2.34, 2.346, 2.353]}, "charge_-1": {"change_in_formation_energy_meV": [126, 67, 0, -202, -402], "mean_distance_from_Ni_to_its_6_nearest_Si_Å": [2.34, 2.342, 2.344, 2.348, 2.352], "mean_distance_from_In_to_its_4_nearest_Si_Å": [2.509, 2.517, 2.526, 2.535, 2.544]}, "(+1/0)_above_the_valence_band_eV": [0.13, 0.126, 0.123, 0.061, 0.009], "(0/-1)_above_the_valence_band_eV": [0.626, 0.655, 0.681, 0.637, 0.594]}, "uniaxial_stress_along_[1 1 0]_unless_another_is_named": {"strain_%": [-1.0, 0.0, 1.0], "stress_GPa": [-1.76, 0.0, 1.7], "volume_change_per_unit_strain": 0.59, "band_gap_eV": [1.027, 1.136, 1.048], "rise_of_the_valence_top_beyond_its_mean_slope_meV": [74, 0, 40], "what_spin–orbit_coupling_would_add_to_that_rise_meV": [-13, 0, -5], "charge_+1": {"direction": ["[1 -1 0]", null, "[1 1 0]"], "change_in_formation_energy_meV": [6, 0, -68], "the_same_at_the_conduction_band_meV": [-103, 0, -156], "mean_distance_from_In_to_its_4_nearest_Si_Å": [2.615, 2.619, 2.623], "mean_distance_from_Ni_to_its_5_nearest_Si_Å": [2.32, 2.33, 2.33]}, "charge_0": {"direction": ["[1 -1 0]", null, "[1 1 0]"], "change_in_formation_energy_meV": [4, 0, -83], "mean_distance_from_In_to_its_4_nearest_Si_Å": [2.579, 2.582, 2.587], "mean_distance_from_Ni_to_its_5_nearest_Si_Å": [2.328, 2.34, 2.34]}, "charge_-1": {"direction": ["[1 1 0]", null, "[1 -1 0]"], "change_in_formation_energy_meV": [-25, 0, -100], "mean_distance_from_Ni_to_its_6_nearest_Si_Å": [2.34, 2.344, 2.343], "mean_distance_from_In_to_its_4_nearest_Si_Å": [2.522, 2.526, 2.53]}, "(+1/0)_above_the_valence_band_eV": [0.121, 0.123, 0.109], "(0/-1)_above_the_valence_band_eV": [0.652, 0.681, 0.664]}}, "run_times": ["HSE06 relaxation and search for lower states of the perfect supercell, in the DFT code (256 atoms): 30 s on one H200.", "HSE06 relaxation and search for lower states, in the DFT code, 3 runs (257 atoms): 47 to 60 s each on one H100.", "HSE06 relaxations and searches for lower states under strain of the perfect supercell, in the DFT code, 3 runs (256 atoms): 59 to 105 s each on one H100.", "HSE06 relaxations and searches for lower states under strain of the perfect supercell, in the DFT code, 2 runs (256 atoms): 61 to 65 s each on one H200.", "HSE06 relaxations and searches for lower states under strain, in the DFT code, 3 runs (257 atoms): 324 to 406 s each on one H100.", "DD-r²SCAN relaxation and search for lower states of the perfect supercell, in the DFT code (256 atoms): 62 s on one H200.", "DD-r²SCAN relaxation and search for lower states, in the DFT code, 3 runs (257 atoms): 78 to 87 s each on one H100.", "r²SCAN relaxation and search for lower states of the perfect supercell, in the DFT code (256 atoms): 229 s on 16 vCPUs (AMD EPYC).", "r²SCAN relaxation and search for lower states, in the DFT code, 3 runs (257 atoms): 725 to 938 s each on 16 vCPUs (AMD EPYC 9755)."]}